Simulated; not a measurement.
{"reaction": "MoBr4 + N2O → MoOBr4 + N2", "what": "Oxidation in the gas: N2O gives its O to the metal.", "about": "One reaction of two uncharged molecules in the gas. The first is a precursor for atomic layer or chemical vapour deposition, a fragment of one or the product of its earlier exchanges, and the other a co-reactant, etchant, by-product or radical that it may meet. Such reactions run where doses overlap, and are only analogues of those on a surface. The reaction was listed by rule, so the same pair may react faster in another way, and its molecules may never have been made. Each is taken as a monomer, though some, such as BH3 and many of Al's, dimerise. Formulas show which atoms are joined, and no multiple bonds.", "method": {"program": "PySCF 2.15.1, in Gaussian basis sets with density fitting. Elements beyond Kr have scalar-relativistic core potentials, and lighter ones no relativity.", "search": "The learned potential OrbMol-v2 searched each molecule's shapes, conformers and spins. It sought the path from random guesses with the bonds half made, and by drawing the free molecules together, and followed each saddle down on both sides. Isomers of one complex are taken to interconvert freely.", "structures": "The lowest few forms of each molecule and the lowest path's saddles were relaxed in ωB97X-D3(BJ), in def2-TZVP with def2-SVP on C and H. So were that path's intermediates, and the reactants' complex and the deepest one where the potential binds them by over 34 kJ/mol, in one whole spin. That functional also gave the harmonic vibrations (by finite differences), the dipoles, the Mayer bond orders and the Hirshfeld charges, whose free atoms are spherical, spin-restricted Hartree–Fock ones.", "energies": "Single points on those structures in def2-TZVPD, with no counterpoise correction. ωB97M-V is the main method, and each molecule has the spin that is lowest in it. Open shells are unrestricted, and so is a singlet saddle, pair's complex or molecule with a partly filled d shell, where ωB97X-D3(BJ) finds that lower. Those states were tested for stability only in that functional, from which the others start. The d⁰ molecules of Cr, Ru and Os were tested too, unless a doubt says otherwise, but are taken as open shells only where all four functionals prefer that by 8 kJ/mol or more, since exact exchange favours it. Other singlet molecules are restricted and untested. r²SCAN has no exact exchange, and usually puts barriers too low. Spin–orbit coupling is left out, but for the levels of free O, OH and halogen atoms, which are from separate first-order PBE0 runs in our DFT code.", "CCSD(T)": "On restricted Hartree–Fock orbitals with a frozen core, in def2-TZVPP, plus MP2's change on going to def2-QZVPP. It isn't extrapolated to a complete basis. Transition metals' outer s and p shells, and the d shells of Ga to Br and In to I, are correlated in these valence bases with no counterpoise correction, which overbinds their saddles and complexes (by up to 26 kJ/mol, or 39%, in a few tests in MP2).", "thermal_terms": "Ideal gases at 1 bar, of rigid rotors with unscaled harmonic vibrations, each in one conformer. The entropy of modes under about 100 cm⁻¹ is damped by Grimme's formula. All the methods share these terms.", "rates": "Transition-state theory from the free reactants over each saddle, with Eckart's tunnelling. That is in series with their meeting, as hard spheres 5 Å across, and with the products' parting, by detailed balance with such a meeting (or for a single product, with its falling apart at kT/h). They're forward rates, in the limit of high pressure, with any complex in a steady state. An error of 10 kJ/mol changes one eightfold at 300 °C. The shared entropies' error can be tenfold too, and isn't in the spread."}, "known_errors": ["Against measurements on small molecules, ωB97M-V missed three of our five marks. Its reaction enthalpies are off by 7 kJ/mol on average (8%) in 27 cases with no transition metal, which passed, and by 20 (24%) in 14 with one, which missed. Its 16 rates of abstraction are off threefold on average, which passed. Its 12 other rates are off twentyfold, and their changes between like cases by 106%, which missed. The worst are its only two of transition metals: Ti(NMe2)4 with NH3 is ten million times too slow, for no known reason, and Fe(CO)4 with H2, which changes spin, 20,000 times too fast. Its 20 activation energies are off by 7 kJ/mol (42%), which missed. In that order CCSD(T), which lacks that Ti case, is off by 6%, 16%, elevenfold, eightfold and 21%. Four more cases have no calculated rate. Nearly all the rates are of silanes and germanes, and none is of Mo, W, Ru, Rh or Ir, nor of an exchange between centres, a silylation, an addition to an oxo or a transfer of O.", "In 47 random cases with a rate, most of them small, a separate search from other random starts gave one over ten times higher in 1 (2%), by 300,000 times, and over ten times lower in 2.", "DFT refines only the potential's lowest saddle for a stage, unless that fails. "], "molecules": {"MoBr4": {"spin": "triplet", "other_spins_over_it_kJ_mol": {"singlet, as one determinant that mixes spins (⟨S²⟩ is 1.00 in ωB97M-V), so the pure spin's gap can be twice this": {"ωB97M-V": 33.7, "PW6B95-D3(BJ)": 31.6, "PBE0-D3(BJ)": 34.6, "r²SCAN-D4": 41.5}}, "charges_e": ["Mo +0.49"], "dipole_D": 0.0, "symmetry_number": 12}, "N2O": {"spin": "singlet", "reacting_bonds": ["N–O 1.18 Å, order 1.74"], "charges_e": ["N +0.22"], "dipole_D": 0.16, "symmetry_number": 1}, "MoOBr4": {"spin": "singlet", "reacting_bonds": ["Mo–O 1.63 Å, order 2.16"], "charges_e": ["Mo +0.72"], "dipole_D": 0.14, "symmetry_number": 4}, "N2": {"spin": "singlet", "dipole_D": 0.0, "symmetry_number": 2}}, "reaction_enthalpy_at_298_K_kJ_mol": {"ωB97M-V": -242.8, "PW6B95-D3(BJ)": -238.1, "PBE0-D3(BJ)": -220.9, "r²SCAN-D4": -254.3, "CCSD(T)": -290.6, "range": "69.7 kJ/mol, 28% of their mean size", "signs": "agree"}, "of_which_zero_point_kJ_mol": -5.8, "reaction_entropy_at_298_K_J_mol_K": -10.7, "ωB97M-V_reaction_free_energy_at_1_bar_kJ_mol": {"100 °C": -239.4, "200 °C": -239.4, "300 °C": -239.6, "400 °C": -240.0}, "paths": [{"whole_spin": "singlet", "tries": 616, "path": "The lowest found. A lower one may exist.", "stages": [{"saddle_between": "the reactants' complex and the products' complex, by descents in DFT", "imaginary_mode_cm-1": "1158i", "enthalpy_over_the_free_reactants_at_298_K_kJ_mol": {"ωB97M-V": 148.2, "PW6B95-D3(BJ)": 133.5, "PBE0-D3(BJ)": 140.6, "r²SCAN-D4": 100.0, "range": "48.2 kJ/mol, 37% of their mean size", "signs": "agree"}, "of_which_zero_point_kJ_mol": -5.4, "entropy_at_298_K_J_mol_K": -144.1, "parting": ["N–O 1.48 Å, order 0.70"], "forming": ["Mo–O 1.94 Å, order 0.86"], "other_bonds_between_the_two": ["Mo–N 3.01 Å, order 0.12"], "charge_on_the_first_reactants_atoms_e": -0.04, "spin_on_them": 0.01, "structure_Å": "Mo 0.00 0.00 0.00; Br -0.94 -1.67 1.40; Br -1.48 1.61 -0.90; Br 2.33 0.40 -0.27; Br -0.02 -1.50 -1.92; N -0.89 3.27 2.34; N -0.66 2.40 1.69; O 0.09 1.13 1.58"}]}, {"whole_spin": "triplet", "tries": 616, "path": "The lowest found, which DFT didn't confirm whole, so it has no rate. A lower one may exist.", "stages": [{"no_saddle_in_DFT": "The potential has one between the reactants' complex and the products' complex. DFT converged one from it, but its descents didn't reach those minima.", "electronic_energy_of_the_potentials_saddle_over_the_free_reactants_kJ_mol": {"ωB97M-V": 148.0, "PW6B95-D3(BJ)": 159.0, "PBE0-D3(BJ)": 172.9, "r²SCAN-D4": 152.2, "range": "24.9 kJ/mol, 16% of their mean size", "signs": "agree"}}], "lowest_complexes_found": [{"what": "the products' complex", "enthalpy_over_the_free_reactants_at_298_K_kJ_mol": {"ωB97M-V": -227.3, "PW6B95-D3(BJ)": -208.7, "PBE0-D3(BJ)": -187.8, "r²SCAN-D4": -194.9, "range": "39.5 kJ/mol, 19% of their mean size", "signs": "agree"}, "entropy_at_298_K_J_mol_K": -113.5, "parting": ["N–O 4.66 Å, order 0.00"], "forming": ["Mo–O 1.62 Å, order 2.21"], "charge_on_the_first_reactants_atoms_e": 0.21, "spin_on_them": 2.04}, {"what": "the reactants' complex", "enthalpy_over_the_free_reactants_at_298_K_kJ_mol": {"ωB97M-V": -16.1, "PW6B95-D3(BJ)": -9.5, "PBE0-D3(BJ)": -7.2, "r²SCAN-D4": -7.2, "range": "8.9 kJ/mol, 89% of their mean size", "signs": "agree"}, "entropy_at_298_K_J_mol_K": -126.3, "parting": ["N–O 1.19 Å, order 1.48"], "forming": ["Mo–O 2.56 Å, order 0.16"], "charge_on_the_first_reactants_atoms_e": -0.1, "spin_on_them": 1.99}]}], "rates": {"whole_spin": "singlet", "caution": "Some of these results are doubtful; see the notes after them.", "°C": [100, 200, 300, 400], "log10_rate_constant_cm3_per_molecule_and_s": {"ωB97M-V": [-34.3, -29.9, -26.9, -24.8], "PW6B95-D3(BJ)": [-32.2, -28.2, -25.6, -23.6], "PBE0-D3(BJ)": [-33.2, -29.0, -26.2, -24.2], "r²SCAN-D4": [-27.5, -24.5, -22.5, -21.0], "range": [6.8, 5.4, 4.4, 3.8]}, "ωB97M-V_log10_chance_per_collision": [-24.8, -20.4, -17.5, -15.5], "ωB97M-V_limited_at_300_°C_by": "a saddle", "ωB97M-V_tunnelling_factor_at_the_highest_saddle": [2.7, 1.8, 1.5, 1.3], "notes_on_the_results": {"caution": ["The triplet path has no rate, and may lie lower, so the real rate may be far higher than the one given."]}}, "doubts": ["N2O's saddles are easily missed. In 49 such reactions of carbonyls, half as many tries again raised three rates (6%) by two to six powers of ten, so a far faster path may exist.", "Some of these results are doubtful; see the notes after them."], "notes_on_the_results": {"doubts": ["The singlet saddle mixes spins (⟨S²⟩ is 0.42 in ωB97M-V, for 0), so one determinant describes it poorly, and nothing was projected out.", "The rate is the singlet path's, which the reactants in their lowest spins can reach only by a change of spin. That crossing wasn't calculated, and can make it far slower.", "The triplet path has no rate, and may lie lower, so the real rate may be far higher than the one given."]}, "run_times": ["search over shapes, conformers and spins, with the learned potential OrbMol-v2, 4 runs (2 to 6 atoms): 12 to 19 s each on 4 vCPUs (AMD EPYC, Intel Xeon).", "ωB97X-D3(BJ) relaxations and vibrations, and single points in four functionals, in PySCF (5 atoms): 6,673 s on 16 vCPUs (Intel Xeon).", "ωB97X-D3(BJ) relaxations and vibrations, and single points in four functionals, in PySCF, 2 runs (2 to 3 atoms): 9 to 39 s each on 4 vCPUs (AMD EPYC).", "ωB97X-D3(BJ) relaxations and vibrations, and single points in four functionals, in PySCF (6 atoms): 663 s on 8 vCPUs (Intel Xeon).", "search for a reaction's path, with the learned potential OrbMol-v2, 6 runs (8 atoms): 168 to 512 s each on 16 vCPUs (AMD EPYC, Intel Xeon).", "ωB97X-D3(BJ) saddle search and vibrations, and single points in four functionals, in PySCF, 2 runs (8 atoms): 9,904 to 13,585 s each on 16 vCPUs (AMD EPYC).", "ωB97X-D3(BJ) relaxation of a complex, its vibrations, and single points in four functionals, in PySCF, 2 runs (8 atoms): 2,300 to 2,904 s each on 16 vCPUs (AMD EPYC, Intel Xeon).", "CCSD(T) in a triple-zeta basis, and MP2 in that and a quadruple-zeta one, in PySCF (5 atoms): 3,244 s on 32 vCPUs (Intel Xeon).", "CCSD(T) in a triple-zeta basis, and MP2 in that and a quadruple-zeta one, in PySCF, 2 runs (2 to 3 atoms): 11 to 19 s each on 4 vCPUs (AMD EPYC).", "CCSD(T) in a triple-zeta basis, and MP2 in that and a quadruple-zeta one, in PySCF (6 atoms): 1,784 s on 16 vCPUs (AMD EPYC)."]}